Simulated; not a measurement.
{"material": "amorphous Al₇₅Mg₁₉Si₆ oxide", "family": "silicate, aluminate and oxynitride glasses", "design": {"Al": 75, "Mg": 19, "Sr": 0, "La": 0, "Y": 0, "Sc": 0, "Ta": 0, "Ti": 0, "nitrogen": 0}, "nominal_atomic_percent": {"Al": 30.8, "Mg": 7.8, "Si": 2.46, "O": 58.93}, "method": "One small cell of this glass, which a learned potential quenched from the melt. r²SCAN in the DFT code relaxed the atoms without spin, in a cell whose volume the potential had set, and HSE06 was run on the result. A gap lies between a cell's highest filled and lowest empty levels at Γ, so tail and defect states count. The formation energy is from the elements' crystals and O₂ and N₂ molecules, with no correction. The quench is many orders of magnitude faster than any real melt's, and the glass has no hydrogen or pores, so a deposited film may be denser or lighter. This composition may crystallise or unmix when it is really melted.", "check_against_measurements": "None of these values has been checked against measurements.", "atoms_in_the_cell": {"Al": 24, "Mg": 6, "O": 46, "Si": 2}, "shows_crystalline_order": false, "formation_energy_ev_per_atom": -3.058, "r2scan_gap_ev": 4.054, "hse06_gap_ev": 5.136, "relaxation": {"converged": true, "steps": 14, "energy_change_ev": -0.102, "largest_force_left_ev_per_angstrom": 0.037}, "structure_from_the_learned_potential": {"cubic_cell_side_angstrom": 9.727, "positions_angstrom": {"Al": [[1.607, 9.23, 2.204], [9.711, 2.653, 2.569], [5.55, 4.012, 9.193], [9.307, 8.988, 8.257], [0.643, 5.85, 2.628], [4.207, 8.792, 4.065], [3.86, 7.798, 6.989], [6.714, 3.116, 6.621], [0.679, 1.398, 6.248], [2.338, 0.57, 8.154], [3.6, 8.507, 0.15], [0.628, 4.264, 0.056], [8.721, 7.91, 1.625], [8.34, 6.935, 6.752], [3.098, 4.591, 7.612], [6.764, 7.9, 4.026], [5.72, 6.389, 1.944], [7.981, 4.863, 4.355], [6.533, 9.457, 6.458], [9.475, 4.131, 7.231], [3.433, 5.311, 1.092], [7.86, 5.96, 0.035], [3.248, 1.857, 2.964], [1.708, 3.94, 4.776]], "Mg": [[6.552, 8.481, 9.1], [6.286, 1.744, 4.24], [4.758, 4.293, 4.274], [4.025, 2.044, 6.227], [1.651, 6.996, 5.776], [8.254, 1.785, 9.092]], "O": [[7.586, 6.96, 8.314], [5.051, 9.582, 0.249], [6.089, 2.315, 9.572], [2.261, 9.502, 0.645], [9.284, 4.306, 3.264], [6.037, 1.514, 6.315], [1.48, 5.641, 4.285], [8.111, 8.81, 3.148], [9.09, 8.938, 0.26], [6.704, 3.736, 4.912], [3.711, 1.645, 8.531], [7.417, 7.97, 5.682], [0.529, 0.795, 8.002], [7.091, 6.159, 3.557], [6.968, 7.465, 1.087], [4.431, 2.33, 4.151], [2.386, 1.029, 6.382], [5.499, 4.043, 7.44], [3.289, 8.104, 5.357], [3.064, 6.25, 7.126], [8.223, 2.877, 7.441], [3.987, 2.059, 1.417], [5.399, 8.457, 7.364], [4.507, 5.065, 2.484], [1.768, 2.829, 3.341], [0.412, 0.73, 2.657], [0.771, 7.726, 2.561], [8.996, 4.904, 8.839], [8.095, 1.798, 3.338], [8.697, 5.347, 6.008], [1.689, 5.072, 1.302], [2.943, 8.643, 8.217], [4.058, 6.954, 0.775], [3.025, 0.065, 3.197], [9.061, 6.154, 1.365], [5.173, 7.653, 3.159], [3.192, 3.912, 5.86], [5.805, 9.494, 4.608], [1.427, 4.085, 8.15], [3.821, 4.448, 9.312], [9.605, 2.834, 0.806], [0.526, 3.136, 5.848], [0.158, 7.763, 7.06], [9.39, 0.413, 5.212], [6.395, 5.087, 0.541], [7.693, 9.727, 7.894]], "Si": [[4.695, 1.457, 0.116], [8.903, 0.418, 3.689]]}}, "structure_relaxed_by_dft": {"cubic_cell_side_angstrom": 9.727, "positions_angstrom": {"Al": [[1.618, 9.197, 2.302], [0.016, 2.672, 2.578], [5.599, 4.051, 9.174], [9.204, 8.82, 8.286], [0.653, 5.855, 2.638], [4.248, 8.789, 4.063], [3.882, 7.764, 7.008], [6.807, 3.031, 6.681], [0.486, 1.448, 6.298], [2.28, 0.535, 8.005], [3.549, 8.503, 0.137], [0.582, 4.298, 0.069], [8.708, 7.962, 1.633], [8.39, 6.927, 6.724], [3.025, 4.602, 7.615], [6.778, 7.866, 4.05], [5.666, 6.438, 1.85], [8.011, 4.823, 4.384], [6.532, 9.443, 6.486], [9.463, 4.117, 7.243], [3.437, 5.286, 1.047], [7.872, 6.011, 0.034], [3.234, 1.858, 2.956], [1.756, 3.933, 4.803]], "Mg": [[6.527, 8.579, 9.143], [6.3, 1.732, 4.251], [4.878, 4.291, 4.221], [3.963, 1.99, 6.175], [1.688, 7.025, 5.735], [8.628, 1.56, 9.128]], "O": [[7.883, 7.18, 8.393], [4.955, 9.623, 0.239], [5.925, 2.357, 9.58], [2.183, 9.344, 0.716], [9.286, 4.331, 3.231], [5.98, 1.51, 6.347], [1.525, 5.624, 4.289], [8.091, 8.822, 3.162], [9.027, 9.096, 0.318], [6.774, 3.653, 4.929], [3.608, 1.629, 8.445], [7.393, 7.932, 5.715], [0.482, 0.7, 8.02], [7.122, 6.134, 3.633], [6.976, 7.499, 1.08], [4.452, 2.347, 4.105], [2.231, 1.056, 6.289], [5.825, 4.194, 7.472], [3.352, 8.098, 5.369], [3.028, 6.248, 7.119], [8.38, 2.697, 7.413], [3.764, 2.072, 1.339], [5.428, 8.393, 7.413], [4.508, 5.072, 2.445], [1.781, 2.846, 3.36], [0.442, 0.729, 2.747], [0.744, 7.721, 2.674], [8.901, 4.845, 8.849], [8.077, 1.815, 3.243], [8.687, 5.32, 6.045], [1.692, 5.091, 1.282], [2.93, 8.648, 8.187], [4.084, 6.939, 0.723], [3.056, 0.072, 3.23], [9.107, 6.221, 1.324], [5.202, 7.647, 3.144], [3.225, 3.877, 5.916], [5.829, 9.482, 4.634], [1.379, 4.117, 8.166], [3.847, 4.458, 9.241], [9.695, 2.801, 0.806], [0.525, 3.189, 5.831], [0.209, 7.764, 6.969], [9.171, 0.502, 5.243], [6.381, 5.179, 0.52], [7.675, 0.011, 7.896]], "Si": [[4.563, 1.492, 0.068], [8.858, 0.452, 3.676]]}}, "run_times": ["a learned potential's quench at 7 K/ps in LAMMPS, 4 melts to a run, 4 runs (397 to 402 atoms): 3,719 to 5,230 s each on 4 vCPUs (AMD EPYC).", "a learned potential's quench of 6 small cells in LAMMPS (78 atoms): 343 s on 4 vCPUs (AMD EPYC).", "r²SCAN relaxation, 6 runs (78 atoms): 10 to 30 s each on 16 vCPUs (AMD EPYC, Intel Xeon).", "r²SCAN single point, 6 runs (78 atoms): 5 to 10 s each on 16 vCPUs (AMD EPYC).", "HSE06 single point, 6 runs (78 atoms): 11 to 23 s each on 16 vCPUs (AMD EPYC, Intel Xeon)."]}